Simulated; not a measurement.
{"formula": "Cs2NaCmBr6", "space_group": "Fm-3m", "property": "magnetic ground state among collinear orders", "method": {"name": "r²SCAN+rVV10", "program": "dft", "known_error": "On compounds of Ce, Yb and the actinides in our tests, it told rightly whether a magnet has a net moment or is an antiferromagnet in 29 of 41, and gave moments to 30 of 43 that have no magnetic order."}, "notes": ["The moments are spins alone, and a site's is that within a sphere whose radius is about 0.4 of its atom's shortest bond.", "The values with spin–orbit coupling rest on a further run, with no atom moved and the spins started along c. All the others leave it out.", "Nearly all the compounds of Cm from which the hull is built are copies of like elements' compounds, so a missing competing phase is likelier than usual.", "The gap of a halide in r²SCAN+rVV10 is typically 25 to 35% too narrow, by our tests.", "With spin–orbit coupling a gap in r²SCAN+rVV10 is usually too narrow, so it needn't be nearer the real one than the gap without."], "caution": "Some of these results are doubtful; see the notes after them.", "values": {"magnetic_order": "ferromagnetic", "kind_of_order_is_decided_in_this_method": false, "net_moment_μB_per_formula_unit": 7.0, "magnetisation_T": 0.23, "site_moments_μB": {"Cm": 6.72}, "with_spin_orbit": {"sizes_of_spin_moments_μB": {"Cm": 6.55}, "net_spin_moment_μB_per_formula_unit": 6.84}, "without_it_on_the_same_k_points": {"sizes_of_spin_moments_μB": {"Cm": 6.72}, "net_spin_moment_μB_per_formula_unit": 7.0}, "list_of_orders": [{"order": "spins opposed in 2/3 of the Cm–Cm pairs at 8.00 Å", "energy_meV_per_magnetic_atom": -0.2}, {"order": "spins opposed in half of the Cm–Cm pairs at 8.00 Å", "energy_meV_per_magnetic_atom": -0.1}, {"order": "parallel spins", "energy_meV_per_magnetic_atom": 0}]}, "structure": {"cell": {"a": 11.319}, "sites": [["Cs", "8c", 0.25, 0.25, 0.25], ["Na", "4a", 0, 0, 0], ["Cm", "4b", 0.5, 0.5, 0.5], ["Br", "24e", 0.2504, 0, 0]], "relaxed_in": "r²SCAN+rVV10", "starting_structure": "a guess, made by putting other elements into another crystal's structure, with its cell estimated from like compounds, by learned potentials and a fit to DFT's volumes"}, "ground_state": {"method": "r²SCAN+rVV10", "program": "dft", "energy_above_hull_meV_per_atom": 0}, "notes_on_the_results": {"notes": ["By their coarse meshes of k-points, the list's energies can be several meV off.", "The magnetic order is undecided, since the lowest states are too close to rank with confidence. One of them has opposed spins and no net moment, and the values are for another. The spins lie 8.0 Å or more apart and hardly couple, so they would be paramagnetic at all but the lowest temperatures.", "No state is clearly lower than this one, of those found from three collinear starts. The list's distances and energies, per Cm, are from rougher runs with fewer k-points, on the structure relaxed from parallel spins. With the full k-points, and relaxed only where that promised a gain, the best other state lies 0.2 meV per Cm lower. That is so slight that parallel spins are shown by convention. The gap depends on the order: in r²SCAN+rVV10 and on the same k-points, another state, with opposed spins and no net moment, has a gap that is 0.08 eV wider."]}}